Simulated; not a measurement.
{"material": "amorphous Ge₂₄S₆₁.₆Te₁₄.₄", "family": "chalcogenide glasses", "design": {"Ge": 24, "As": 0, "Sb": 0, "Si": 0, "Ga": 0, "chalcogens": {"S": 81, "Te": 19}}, "nominal_atomic_percent": {"Ge": 24, "S": 61.56, "Te": 14.44}, "method": "One small cell of this glass, which a learned potential quenched from the melt. r²SCAN-D3 in the DFT code relaxed the atoms without spin, in a cell whose volume the potential had set, and HSE06 was run on the result. A gap lies between a cell's highest filled and lowest empty levels at Γ. The gap without tail states leaves about four orbitals per hundred atoms out of each band. The formation energy is from the elements' crystals, with no correction. The quench is many orders of magnitude faster than any real melt's, and the glass has no hydrogen or pores, so a deposited film may be denser or lighter. This composition may crystallise or unmix when it is really melted. In tests r²SCAN-D3 lowered the potential's resting cells by 20 to 75 meV/atom, so the potential's structures are approximate.", "check_against_measurements": "None of these values has been checked against measurements.", "atoms_in_the_cell": {"Ge": 19, "S": 49, "Te": 12}, "shows_crystalline_order": false, "formation_energy_ev_per_atom": -0.168, "r2scan_gap_ev": 1.298, "r2scan_gap_without_tail_states_ev": 1.951, "hse06_gap_ev": 1.867, "hse06_gap_without_tail_states_ev": 2.558, "relaxation": {"converged": true, "steps": 44, "energy_change_ev": -2.576, "largest_force_left_ev_per_angstrom": 0.06}, "structure_from_the_learned_potential": {"cubic_cell_side_angstrom": 13.532, "positions_angstrom": {"Ge": [[11.58, 6.733, 0.57], [4.879, 4.551, 2.848], [1.997, 4.953, 7.95], [12.488, 3.454, 1.988], [6.105, 7.614, 1.242], [8.679, 6.892, 2.417], [11.887, 2.062, 5.456], [5.45, 0.659, 6.902], [7.278, 5.26, 5.308], [0.134, 4.298, 5.175], [11.886, 12.144, 6.134], [2.558, 1.987, 1.908], [5.345, 0.813, 3.378], [0.556, 10.558, 5.078], [2.543, 6.039, 10.529], [4.611, 11.77, 8.356], [4.638, 13.049, 0.295], [10.135, 9.717, 12.779], [6.838, 10.525, 12.833]], "S": [[2.23, 2.744, 8.106], [5.159, 5.647, 4.769], [10.717, 7.778, 2.366], [12.744, 12.049, 4.071], [2.837, 11.674, 0.158], [13.221, 5.199, 3.175], [1.752, 5.645, 5.861], [0.578, 5.785, 9.465], [6.105, 12.566, 12.194], [11.282, 4.508, 0.373], [11.799, 4.119, 6.383], [0.24, 7.235, 0.653], [9.987, 10.95, 6.427], [3.848, 5.989, 8.714], [6.233, 2.77, 2.648], [7.868, 6.588, 0.347], [7.377, 3.276, 6.425], [5.153, 9.319, 0.153], [9.417, 10.571, 10.819], [13.394, 8.448, 4.67], [8.56, 10.32, 0.726], [7.541, 9.682, 10.857], [2.86, 7.894, 11.681], [3.121, 0.559, 3.565], [1.42, 12.784, 12.703], [11.251, 0.576, 6.979], [5.528, 9.995, 7.352], [0.551, 2.099, 5.002], [0.113, 11.216, 7.168], [5.954, 12.658, 2.035], [10.652, 7.59, 12.237], [3.441, 11.099, 10.086], [6.58, 0.06, 5.087], [7.042, 8.221, 3.188], [5.411, 2.896, 7.004], [11.311, 12.614, 0.357], [11.828, 8.247, 5.979], [3.923, 1.64, 0.144], [6.321, 13.214, 8.723], [8.789, 5.021, 3.645], [0.448, 1.993, 1.09], [6.19, 4.709, 11.561], [2.953, 4.269, 11.865], [10.27, 9.348, 5.185], [3.482, 13.123, 6.95], [4.705, 3.531, 11.044], [12.028, 10.743, 13.471], [4.5, 6.084, 1.239], [2.753, 3.935, 2.944]], "Te": [[0.618, 8.568, 12.224], [0.503, 2.032, 9.679], [8.6, 2.185, 9.444], [7.162, 5.921, 9.205], [11.665, 0.342, 11.819], [3.561, 8.849, 6.552], [2.294, 13.357, 10.53], [10.736, 1.885, 3.167], [9.59, 4.741, 9.742], [9.137, 1.359, 12.006], [3.021, 10.42, 4.359], [8.091, 7.181, 6.847]]}}, "structure_relaxed_by_dft": {"cubic_cell_side_angstrom": 13.532, "positions_angstrom": {"Ge": [[12.034, 6.865, 0.686], [4.86, 4.602, 2.586], [1.148, 4.446, 8.56], [12.498, 3.36, 1.926], [6.523, 7.717, 1.316], [9.007, 6.904, 2.554], [11.281, 1.523, 4.971], [5.593, 1.122, 7.007], [7.13, 5.36, 5.253], [13.091, 3.668, 5.374], [11.368, 11.639, 5.717], [2.614, 2.097, 1.762], [5.389, 1.131, 3.364], [0.348, 10.496, 4.839], [2.522, 5.761, 10.698], [4.617, 12.139, 8.118], [4.824, 12.982, 0.392], [10.464, 9.772, 12.515], [7.172, 10.622, 12.839]], "S": [[0.609, 2.312, 8.917], [4.949, 5.202, 4.702], [11.09, 7.679, 2.543], [12.079, 11.201, 3.66], [3.222, 11.424, 13.506], [13.128, 4.817, 3.453], [0.997, 4.952, 6.408], [0.329, 5.759, 10.195], [6.442, 12.688, 12.379], [11.811, 4.652, 0.209], [11.033, 3.42, 6.169], [0.606, 7.601, 1.023], [9.937, 10.173, 6.634], [3.264, 5.2, 8.672], [6.258, 2.889, 2.217], [8.249, 6.609, 0.473], [7.699, 3.612, 6.576], [5.55, 9.424, 0.254], [9.504, 10.214, 10.535], [0.248, 8.253, 5.106], [9.038, 10.46, 0.545], [7.602, 9.53, 10.936], [3.219, 7.592, 11.726], [3.19, 1.163, 3.712], [1.708, 12.468, 12.67], [10.16, 13.48, 6.043], [5.411, 10.691, 6.621], [13.532, 1.502, 5.055], [13.357, 11.555, 6.743], [5.892, 12.756, 2.325], [11.133, 7.641, 12.32], [3.478, 11.175, 9.714], [6.658, 0.64, 5.108], [7.447, 8.351, 3.26], [5.952, 3.264, 7.585], [11.829, 12.752, 13.38], [12.42, 7.918, 6.635], [3.901, 1.448, 0.026], [6.486, 13.313, 8.557], [8.811, 5.065, 3.782], [0.463, 1.754, 1.196], [6.47, 4.395, 11.988], [3.186, 3.952, 11.945], [10.567, 8.334, 5.913], [3.511, 0.32, 7.111], [4.894, 3.449, 10.957], [12.373, 10.92, 12.613], [4.762, 6.389, 1.243], [2.719, 4.269, 2.056]], "Te": [[1.21, 8.657, 12.471], [0.381, 2.167, 11.369], [9.4, 3.012, 9.764], [7.068, 6.316, 9.121], [11.393, 0.861, 11.64], [3.629, 9.272, 5.894], [2.219, 13.256, 10.384], [10.498, 1.796, 2.517], [9.687, 5.709, 9.673], [8.247, 2.836, 12.292], [2.647, 10.677, 3.741], [7.067, 7.513, 6.69]]}}, "run_times": ["a learned potential's quench at 0.5 K/ps in LAMMPS, 4 melts to a run, 4 runs (400 to 401 atoms): 6,324 to 6,629 s each on 4 vCPUs (AMD EPYC).", "a learned potential's quench of 6 small cells in LAMMPS (80 atoms): 257 s on 4 vCPUs (AMD EPYC).", "r²SCAN-D3 relaxation, 6 runs (78 to 80 atoms): 130 to 314 s each on 16 vCPUs (AMD EPYC, Intel Xeon).", "r²SCAN-D3 single point, 6 runs (78 to 80 atoms): 7 to 36 s each on 16 vCPUs (AMD EPYC, Intel Xeon).", "HSE06 single point, 6 runs (78 to 80 atoms): 21 to 136 s each on 16 vCPUs (AMD EPYC, Intel Xeon)."]}